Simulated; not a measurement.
{"series": "Diffusion of C along the (10-12)[1-210] symmetric tilt boundary of metals", "what_changes": "the host", "about": "These values are gathered from the members' own records, and the series may have further members that aren't given here. A pair of members is compared in the methods that have both. The methods disagree on it if two put it in opposite orders, each by more than any stated margin, and it's otherwise too close to tell if one is within that margin. Signs are counted likewise. A percentage is null where the mean size is within the margin. Agreement between methods doesn't show that they're right.", "quantities": [{"quantity": "activation energy in the easiest direction, in eV", "methods_and_checks": [{"for": ["Co (hcp)"], "about": "Each activation energy counts from the lowest state in its own cell, so a boundary that binds the mover can have a higher one than the crystal and still carry more. H, B, C, N and O were made to travel only as interstitials. This sort missed its lab check, of activation energies in metals. Differences between guests in one metal were off by 0.41 eV, or 148% of their measured size. Differences between metals' self-diffusion were off by 0.50 eV, or 54% of their measured size. Most guests' measurements are of the triple product, which includes segregation, and were compared with the route's top over the guest in the perfect crystal. The median of three of our higher-energy boundaries stood for a polycrystal. Each was taken in its easiest direction, though a real polycrystal needs the harder ones too."}, {"for": ["Ru (hcp)"], "about": "r²SCAN forms and saddles in the DFT code, from a learned potential's search, with the other methods as single points on those structures, scaled to their own lattices. They're at 0 K, with one defect in a small periodic cell. Each activation energy counts from the lowest state in its own cell, so a boundary that binds the mover can have a higher one than the crystal and still carry more. H, B, C, N and O were made to travel only as interstitials. This sort missed its lab check, of activation energies in metals. Differences between guests in one metal were off by 0.41 eV, or 148% of their measured size. Differences between metals' self-diffusion were off by 0.50 eV, or 54% of their measured size. Most guests' measurements are of the triple product, which includes segregation, and were compared with the route's top over the guest in the perfect crystal. The median of three of our higher-energy boundaries stood for a polycrystal. Each was taken in its easiest direction, though a real polycrystal needs the harder ones too."}], "members": [{"member": "Co (hcp)"}, {"member": "Ru (hcp)", "r²SCAN": 0.82, "PBEsol": 0.91, "RPBE": 0.77}]}, {"quantity": "segregation energy of the lowest state, in eV (negative where it's bound)", "methods_and_checks": [{"for": ["Co (hcp)"], "about": "Each activation energy counts from the lowest state in its own cell, so a boundary that binds the mover can have a higher one than the crystal and still carry more. H, B, C, N and O were made to travel only as interstitials. This sort missed its lab check, of activation energies in metals. Differences between guests in one metal were off by 0.41 eV, or 148% of their measured size. Differences between metals' self-diffusion were off by 0.50 eV, or 54% of their measured size. Most guests' measurements are of the triple product, which includes segregation, and were compared with the route's top over the guest in the perfect crystal. The median of three of our higher-energy boundaries stood for a polycrystal. Each was taken in its easiest direction, though a real polycrystal needs the harder ones too."}, {"for": ["Ru (hcp)"], "about": "r²SCAN forms and saddles in the DFT code, from a learned potential's search, with the other methods as single points on those structures, scaled to their own lattices. They're at 0 K, with one defect in a small periodic cell. Each activation energy counts from the lowest state in its own cell, so a boundary that binds the mover can have a higher one than the crystal and still carry more. H, B, C, N and O were made to travel only as interstitials. This sort missed its lab check, of activation energies in metals. Differences between guests in one metal were off by 0.41 eV, or 148% of their measured size. Differences between metals' self-diffusion were off by 0.50 eV, or 54% of their measured size. Most guests' measurements are of the triple product, which includes segregation, and were compared with the route's top over the guest in the perfect crystal. The median of three of our higher-energy boundaries stood for a polycrystal. Each was taken in its easiest direction, though a real polycrystal needs the harder ones too."}], "members": [{"member": "Co (hcp)"}, {"member": "Ru (hcp)", "r²SCAN": -0.82, "PBEsol": -0.84, "RPBE": -0.7}]}, {"quantity": "activation energy in the easiest direction less the perfect crystal's, in eV", "methods_and_checks": [{"for": ["Co (hcp)"], "about": "Each activation energy counts from the lowest state in its own cell, so a boundary that binds the mover can have a higher one than the crystal and still carry more. H, B, C, N and O were made to travel only as interstitials. This sort missed its lab check, of activation energies in metals. Differences between guests in one metal were off by 0.41 eV, or 148% of their measured size. Differences between metals' self-diffusion were off by 0.50 eV, or 54% of their measured size. Most guests' measurements are of the triple product, which includes segregation, and were compared with the route's top over the guest in the perfect crystal. The median of three of our higher-energy boundaries stood for a polycrystal. Each was taken in its easiest direction, though a real polycrystal needs the harder ones too."}, {"for": ["Ru (hcp)"], "about": "r²SCAN forms and saddles in the DFT code, from a learned potential's search, with the other methods as single points on those structures, scaled to their own lattices. They're at 0 K, with one defect in a small periodic cell. Each activation energy counts from the lowest state in its own cell, so a boundary that binds the mover can have a higher one than the crystal and still carry more. H, B, C, N and O were made to travel only as interstitials. This sort missed its lab check, of activation energies in metals. Differences between guests in one metal were off by 0.41 eV, or 148% of their measured size. Differences between metals' self-diffusion were off by 0.50 eV, or 54% of their measured size. Most guests' measurements are of the triple product, which includes segregation, and were compared with the route's top over the guest in the perfect crystal. The median of three of our higher-energy boundaries stood for a polycrystal. Each was taken in its easiest direction, though a real polycrystal needs the harder ones too."}], "members": [{"member": "Co (hcp)"}, {"member": "Ru (hcp)", "r²SCAN": -0.64, "PBEsol": -0.67, "RPBE": -0.63}]}, {"quantity": "activation energy of that mover's dilute flux in the easiest direction less the perfect crystal's, in eV (with the segregation energy counted)", "methods_and_checks": [{"for": ["Co (hcp)"], "about": "Each activation energy counts from the lowest state in its own cell, so a boundary that binds the mover can have a higher one than the crystal and still carry more. H, B, C, N and O were made to travel only as interstitials. This sort missed its lab check, of activation energies in metals. Differences between guests in one metal were off by 0.41 eV, or 148% of their measured size. Differences between metals' self-diffusion were off by 0.50 eV, or 54% of their measured size. Most guests' measurements are of the triple product, which includes segregation, and were compared with the route's top over the guest in the perfect crystal. The median of three of our higher-energy boundaries stood for a polycrystal. Each was taken in its easiest direction, though a real polycrystal needs the harder ones too."}, {"for": ["Ru (hcp)"], "about": "r²SCAN forms and saddles in the DFT code, from a learned potential's search, with the other methods as single points on those structures, scaled to their own lattices. They're at 0 K, with one defect in a small periodic cell. Each activation energy counts from the lowest state in its own cell, so a boundary that binds the mover can have a higher one than the crystal and still carry more. H, B, C, N and O were made to travel only as interstitials. This sort missed its lab check, of activation energies in metals. Differences between guests in one metal were off by 0.41 eV, or 148% of their measured size. Differences between metals' self-diffusion were off by 0.50 eV, or 54% of their measured size. Most guests' measurements are of the triple product, which includes segregation, and were compared with the route's top over the guest in the perfect crystal. The median of three of our higher-energy boundaries stood for a polycrystal. Each was taken in its easiest direction, though a real polycrystal needs the harder ones too."}], "members": [{"member": "Co (hcp)"}, {"member": "Ru (hcp)", "r²SCAN": -1.46, "PBEsol": -1.5, "RPBE": -1.33}]}]}